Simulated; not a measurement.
{"property": "nucleation of a metal on a surface: a small cluster, flat against heaped", "metal": "Sn", "atoms": 3, "substrate": "bare GaAs(110)", "series": ["Sn clusters on bare GaAs(110), by the number of atoms", "Clusters of 3 atoms on bare GaAs(110), by the metal", "Clusters of 3 Sn atoms, by the substrate"], "slab": "The slab was cut from the bulk crystal, with 5 atomic layers and a bare, relaxed back. The lowest 2 are held. Its cell has 60 atoms.", "method": "Plane-wave PAW DFT in our DFT code, with a dipole correction, a 2×2 k-mesh shifted off Γ and 0.03 eV of Gaussian smearing, from which the energies are extrapolated to none. r²SCAN+rVV10 (cutoff 450 eV) chose the structures. PBEsol (420 eV) and rev-vdW-DF2 (420 eV) relaxed those again wherever they give a value, with no wider search. All are on r²SCAN+rVV10's lattice. In our DFT code each final energy had a search for lower electronic states with collinear spins, which doesn't try every magnetic order. There is no spin–orbit, zero-point or thermal term, and no vibrations were calculated. The free atom is in each method's lowest state, which needn't be the real atom's.", "search": "The learned potentials PET-MAD-S v1.6.0 and PET-OMat-S v1.0.0 (with D3) and a third one relaxed 370 random, grown and altered starts, and any that split or came within 4.3 Å of its periodic image was dropped. r²SCAN+rVV10 at 450 eV on a 1×1 k-mesh shifted off Γ began to relax 16 of their low structures, and went on with 7, of which 4 had the full settings. A potential also chose some of the relaxations' steps, but every structure here ends on DFT's own forces (at most 0.06 eV/Å, or 0.08 in the other relaxed methods).", "definitions": "A cluster is heaped if an atom sits on top of others, or stands over 1.2 Å above one and clearly further from the slab, so an upright one counts. Any other is called flat, and can be tilted, puckered or even three-dimensional. Either may be a saddle. One under which a bond of the slab has parted counts apart, as reacted. Reactions, alloying and defects weren't searched for. But for their difference, the energies are of the lower of flat and heaped, and a positive binding is a gain.", "known_errors": "This method missed our own marks against measurements. In r²SCAN+rVV10, dimers' binding on metals had a median error of 47% (0.09 eV; always guessing the measured median gives 34%), too strong in 6 of 14, with the right sign in 10 of 11 changes over 0.1 eV. Lone atoms' binding, nearly all on metals, had a median error of 26% (0.53 eV; always guessing the measured median gives 15%), too strong in 21 of 26, with the right sign in 48 of 62 changes over 0.1 eV. Whether the flat cluster of six is the lower gave the observed wetting in 50 of 59 pairs, and wrongly said 'wets' in 9 and 'does not wet' in 0, while guessing that metals alone are wetted gets 50. No nitride, silica or passivated face was among these. A search of twice the effort from another seed, on 25 random pairs of this sort, ended over 0.1 eV lower for 8 of 129 structures and as much higher for 1 (by at most 1.2 eV, or 11% of that one's binding against free atoms). It found 6 forms that the first hadn't, and missed 3. With a denser mesh (and a metal one layer thicker) or a wider sheet, the binding per atom of 12 clusters of four against free atoms moved by at most 0.09 eV (2%). Heaped less flat moved by at most 0.11 eV (10% of its mean size), but for one case whose new search missed the lowest heap, by 2.0 eV.", "doubts": ["Some of these results are doubtful; see the notes after them."], "note": "Its flat form's atoms differ in height by 1.2 Å, so that form isn't a level layer.", "energies_eV": {"heaped less flat, for the whole cluster (positive if flat is lower)": {"r²SCAN+rVV10": 0.95, "PBEsol": 0.85, "rev-vdW-DF2": 0.83}, "binding per atom, against lone adatoms": {"r²SCAN+rVV10": 0.29, "PBEsol": 0.24, "rev-vdW-DF2": 0.23}, "binding of the last atom, against a lone adatom": {"r²SCAN+rVV10": 0.45, "PBEsol": 0.38, "rev-vdW-DF2": 0.34}, "binding per atom, against free atoms": {"r²SCAN+rVV10": 2.95, "PBEsol": 3.13, "rev-vdW-DF2": 2.91}}, "agreement_on_the_sign": {"heaped less flat, for the whole cluster (positive if flat is lower)": "all 3 methods agree", "binding per atom, against lone adatoms": "all 3 methods agree"}, "structures_in_r²SCAN+rVV10": {"surface_cell_ang": [[11.98, 0.0], [0.0, 11.3]], "flat": {"shape": "planar", "raised_atoms": 0, "distances_between_neighbours_ang": [2.88, 2.96], "each_atom's_nearest_in_the_slab_ang": ["Ga 2.77, As 2.85, As 2.88", "Ga 2.69, Ga 2.70, As 2.84", "As 2.74"], "heights_over_the_clean_slab's_highest_atom_but_H_ang": [1.22, 1.45, 2.46], "largest_move_of_a_slab_atom_but_H_ang": 0.58, "bader_charge_e": 0.71, "atoms'_Hirshfeld_moments_muB": [0.0, 0.0, 0.0], "moment_of_the_cell_muB": 0.0, "highest_filled_and_lowest_empty_level_on_the_mesh_from_the_vacuum_eV": [-4.99, -3.66], "binding_within_the_cluster_lifted_off_and_frozen_eV": 4.79, "binding_of_that_frozen_cluster_to_the_slab_eV": 4.06, "distance_to_its_periodic_image_ang": 7.8, "atoms_from_its_middle_ang": ["Sn -1.49 1.60 -0.49", "Sn 0.59 -2.18 -0.26", "Sn 0.90 0.58 0.75"], "nearest_slab_atoms_ang": ["Ga -1.34 -1.73 -2.07", "Ga 2.65 -1.73 -1.95", "As 0.48 0.12 -1.92", "Ga -1.45 3.91 -2.02", "As -3.26 -0.24 -1.82"]}, "heaped": {"shape": "planar", "raised_atoms": 1, "distances_between_neighbours_ang": [2.83, 2.83, 3.11], "each_atom's_nearest_in_the_slab_ang": ["Ga 2.79, As 3.01", "Ga 2.79, As 3.00", "As 4.29"], "heights_over_the_clean_slab's_highest_atom_but_H_ang": [1.49, 1.49, 3.82], "largest_move_of_a_slab_atom_but_H_ang": 0.49, "bader_charge_e": 0.37, "atoms'_Hirshfeld_moments_muB": [-0.1, -0.1, 0.3], "moment_of_the_cell_muB": 0.0, "highest_filled_and_lowest_empty_level_on_the_mesh_from_the_vacuum_eV": [-4.84, -4.06], "binding_within_the_cluster_lifted_off_and_frozen_eV": 5.51, "binding_of_that_frozen_cluster_to_the_slab_eV": 2.38, "distance_to_its_periodic_image_ang": 8.9, "atoms_from_its_middle_ang": ["Sn -1.56 0.14 -0.77", "Sn 1.56 0.14 -0.78", "Sn 0.00 -0.28 1.55"], "nearest_slab_atoms_ang": ["Ga -1.96 2.21 -2.60", "Ga 1.97 2.21 -2.60", "As 0.01 -1.79 -2.46"]}}, "lone_adatom": {"binding_against_the_free_atom_eV": {"r²SCAN+rVV10": 2.66, "PBEsol": 2.89, "rev-vdW-DF2": 2.68}, "in_r²SCAN+rVV10": {"each_atom's_nearest_in_the_slab_ang": ["Ga 2.80, Ga 2.81, As 2.95, As 3.07"], "heights_over_the_clean_slab's_highest_atom_but_H_ang": [0.98], "largest_move_of_a_slab_atom_but_H_ang": 0.4, "bader_charge_e": 0.38, "atoms'_Hirshfeld_moments_muB": [0.0], "moment_of_the_cell_muB": 0.0, "highest_filled_and_lowest_empty_level_on_the_mesh_from_the_vacuum_eV": [-5.09, -3.91]}}, "free_atom's_unpaired_electrons": {"r²SCAN+rVV10": 2.0, "PBEsol": 2.0, "rev-vdW-DF2": 2.0, "HSE06+D3(BJ)": 2.0, "r²SCAN+rVV10 in VASP": 2.0}, "clean_slab_in_r²SCAN+rVV10": {"band_edges_from_the_vacuum_on_a_2x2_mesh_through_Gamma_eV": [-5.17, -4.16]}, "other_runs": "Those of the lone adatom, the clean slab and the other references are in this pair's record of two atoms, and each smaller cluster's in its own.", "notes_on_the_results": {"doubts": ["The program questioned the state or energy of the free atom in PBEsol (fractionally_occupied_shell) and the free atom in rev-vdW-DF2 (fractionally_occupied_shell)."]}, "run_times": ["relaxations with a learned potential, and not DFT, 4 runs (63 atoms): 1 to 6 s each on one shared H100.", "search for a cluster's structures on the learned potential PET-MAD-S v1.6.0 (63 atoms): 240 s on 8 vCPUs (Intel Xeon).", "search for a cluster's structures on the learned potential PET-OMat-S v1.0.0 (63 atoms): 311 s on 8 vCPUs (AMD EPYC).", "r²SCAN+rVV10 points of a first look at a cluster, in our DFT code, 9 runs (63 atoms): 113 to 308 s each on 8 vCPUs (AMD EPYC, AMD EPYC 9755, Intel Xeon).", "r²SCAN+rVV10 points of a first look at a cluster (first steps chosen on PET-MAD-S v1.6.0, corrected to them), in our DFT code, 5 runs (63 atoms): 158 to 394 s each on 8 vCPUs (AMD EPYC, AMD EPYC 9755, Intel Xeon).", "r²SCAN+rVV10 points of a first look at a cluster (first steps chosen on PET-OMat-S v1.0.0, corrected to them), in our DFT code, 2 runs (63 atoms): 178 to 209 s each on 8 vCPUs (AMD EPYC, AMD EPYC 9755).", "r²SCAN+rVV10 points that relax a cluster (first steps chosen on PET-MAD-S v1.6.0, corrected to them), in our DFT code, 2 runs (63 atoms): 52 to 988 s each on 8 vCPUs (AMD EPYC, Intel Xeon).", "r²SCAN+rVV10 points that relax a cluster (first steps chosen on PET-OMat-S v1.0.0, corrected to them), in our DFT code (63 atoms): 55 s on 8 vCPUs (AMD EPYC).", "r²SCAN+rVV10 points that relax a cluster, in our DFT code (63 atoms): 1,052 s on 8 vCPUs (AMD EPYC).", "r²SCAN+rVV10 points that relax a cluster, with the search for lower states (first steps chosen on PET-MAD-S v1.6.0, corrected to them), in our DFT code (63 atoms): 228 s on 16 vCPUs (AMD EPYC).", "r²SCAN+rVV10 points that relax a cluster, with the search for lower states, in our DFT code, 3 runs (63 atoms): 165 to 424 s each on 16 vCPUs (AMD EPYC).", "PBEsol points that relax a cluster, with the search for lower states (first steps chosen on PET-MAD-S v1.6.0, corrected to them), in our DFT code (63 atoms): 158 s on 16 vCPUs (Intel Xeon).", "rev-vdW-DF2 points that relax a cluster, with the search for lower states (first steps chosen on PET-MAD-S v1.6.0, corrected to them), in our DFT code (63 atoms): 129 s on 16 vCPUs (AMD EPYC).", "r²SCAN+rVV10 single points of a cluster lifted off its slab, with the search for lower states, in our DFT code, 2 runs (3 atoms): 61 to 80 s each on 8 vCPUs (AMD EPYC, Intel Xeon).", "PBEsol points that relax a cluster, with the search for lower states, in our DFT code (63 atoms): 162 s on 16 vCPUs (AMD EPYC).", "rev-vdW-DF2 points that relax a cluster, with the search for lower states, in our DFT code (63 atoms): 192 s on 16 vCPUs (AMD EPYC)."]}